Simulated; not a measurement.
{"material": "Pnma IrSi(101) on Pmc2₁ AlInN₂(010) [wurtzite (10-10)]", "family": "metals on semiconductors and insulators", "design": {"substrate": "AlInN2", "film": "IrSi", "fit": 1}, "method": "One abrupt interface between two stoichiometric slabs in vacuum, at 0 K, with the film strained to the substrate. Indices are on the axes of each space group's standard setting. Each crystal was relaxed beforehand in r²SCAN+rVV10 in VASP. The learned potential PET-MAD ranked its faces and endings, and with D3 chose the arrangement, and but for magnetic metals and some other magnets set the film's thinning and inner displacements and each slab's far face, which DFT holds as they are. r²SCAN+rVV10 in our DFT code (PAW, 480 eV, dipole correction) relaxed up to 6 Å on each side of the interface, and the same atoms of each slab alone, for up to three pairs of endings. The values are those of the pair with the highest work of separation less the cost of its two cuts, which is the potential's less what the bare slabs gain in DFT. Band edges are those of the unstrained bulk crystals in HSE06, plus any spin–orbit shift from r²SCAN in VASP, lined up by the atoms' potentials in each slab's middle, and followed to the interface along any field there.", "check_against_measurements": {"summary": "The barriers were compared with published measurements on 249 pairs, whatever face was measured and with a pair's two barriers related by its measured gap, and were 0.45 eV off for electrons and 0.53 for holes (root mean square), with the largest misses on wide gaps. Their differences between two substrates under one metal beat predicting none, though for electrons only narrowly without the gaps of over 5 eV, but those between two metals on one substrate didn't: they were 0.44 eV off against 0.38, though 70% of those measured at 0.2 eV or more had the right sign. The works were compared with those of 62 pairs, mostly from liquid drops on ceramics or glass and then raised by 28% (the median by which the solid metals' calculated surface energies exceed their liquids' measured surface tensions), and were 0.76 J/m² too high on average, most of all on nitrides, SiC and diamond, and their differences were worse than predicting none (1.04 against 0.54 J/m²). The dipole is unchecked. Where two metals' barriers were calculated to differ by 0.65 eV or more, the measured difference was typically a third of that, so a ranking of metals is the calculation's, and may not hold in real contacts. The 25 electron barriers that were calculated at 0.6 eV or less, with 1.5 eV or more for holes, were 0.5 eV too low on average. About a fifth of the library was added after this comparison: most of its magnets, ordered alloys and semimetals, every crystal of over 24 atoms, and those with Pr, Nd or a noble gas. Eleven electron barriers with those metals, seven of them Cr's, were then 0.77 eV off, or 0.43 without Cr on BN, which was 2.2 eV too low. Three more were stopped unfinished.", "properties": {"electron barrier": {"bar": "missed, with an error in a change of substrate of 0.63 eV, against a bar of 0.40 and 1.31 for predicting no change", "least_change_taken_as_resolved": "0.65 eV"}, "hole barrier": {"bar": "missed, with an error in a change of substrate of 0.80 eV, against a bar of 0.40 and 1.71 for predicting no change", "least_change_taken_as_resolved": "0.8 eV"}}, "failed": {"a barrier's change between two metals on one substrate": "an error of 0.44 eV, against a bar of 0.40 and 0.38 for predicting no change", "work of separation": "an error in a change of 1.04 J/m², against a bar of 0.45 and 0.54 for predicting no change"}}, "known_limit": "Against measurements of liquid metals on crystals with a gap, this method's works of separation did worse than predicting no change. They are those of ideal, clean faces, and can be many times the measured ones, above all on diamond, SiC and nitrides.", "warnings": ["Under this face, AlInN₂'s ordered cell has planes with unlike shares of In and Al, where a random alloy's are alike. So its bare levels and the values belong to this ordering and ending, and needn't be the alloy's.", "AlInN₂ is a small ordered cell, which stands for a crystal whose mixed atoms are usually disordered. Its gap and band edges may differ from a random one's by a few tenths of an eV.", "Nothing tests how far the two crystals would react in time, or whether this interface could be grown. Other faces, endings or oxygen contents can give very different values."], "caution": "Some of these results are doubtful; see the notes after them.", "substrate": {"formula": "AlInN2", "space_group": "Pmc2_1", "lattice_lengths_A": [3.288, 5.762, 5.368], "face": "(010)", "cells_in_the_ending": 1, "outer_planes_before_relaxing": "InN, AlN at 1.0 Å, AlN at 2.7 Å", "on_the_relaxed_bare_face": "each element's outermost atom lies at a depth of 0.0 Å for N, 0.1 Å for In and 0.8 Å for Al", "hse06_gap_eV": 2.51, "r2scan_rvv10_gap_without_spin_orbit_coupling_eV": 1.75, "spin_orbit_coupling_included": true, "bare_ionisation_energy_eV": 6.04, "bare_electron_affinity_eV": 3.53}, "film": {"formula": "IrSi", "space_group": "Pnma", "lattice_lengths_A": [5.529, 3.248, 6.244], "face": "(101)", "cells_in_the_ending": 1, "outer_planes_before_relaxing": "Si, Ir₂Si at 0.7 Å, Ir₂Si at 2.5 Å", "on_the_relaxed_bare_face": "each element's outermost atom lies at a depth of 0.0 Å for Si and 0.6 Å for Ir", "note": "The lattice lengths are the unstrained crystal's, and the bare levels the strained film's.", "bare_work_function_eV": 5.22}, "fit": "2 cells of IrSi(101) on 3 of AlInN₂(010), with [010] along [100], in 53.0 Å² and 144 atoms; the film is strained by +1.2% and −3.5% in the plane and +1.2% along its normal", "values": {"electron_barrier_eV": 0.22, "hole_barrier_eV": 2.29, "work_of_separation_J_per_m2": 2.4, "shortest_distance_across_A": 1.81, "interface_dipole_eV": 1.47}, "standard_errors": {"electron_barrier_eV": 0.2, "hole_barrier_eV": 0.2, "interface_dipole_eV": 0.2}, "definitions": {"electron_barrier_eV": "The substrate's conduction edge less the Fermi level.", "hole_barrier_eV": "The Fermi level less the substrate's valence edge.", "work_of_separation_J_per_m2": "The energy to part the interface into two relaxed slabs, with the film still strained.", "shortest_distance_across_A": "The shortest distance between an atom of the substrate and one of the film.", "interface_dipole_eV": "How far joining raises the film's levels against the substrate's, from where a common vacuum level puts them.", "standard_errors": "Rough allowances for tied endings, a field in a slab, charge in r²SCAN's bands or a semimetal's gap on the k-mesh. They aren't statistical, and leave out the method's own error."}, "search": ["the learned potential PET-MAD, with D3's dispersion, relaxed 32 placings, and has a work of separation of 2.45 J/m² for this one", "AlInN₂ ends, before relaxing and in one cell of its face, in InN, AlN at 1.0 Å, AlN at 2.7 Å", "IrSi ends, before relaxing and in one cell of its face, in Si, Ir₂Si at 0.7 Å, Ir₂Si at 2.5 Å", "AlInN₂'s indices are on its ordered cell's axes, and its (010) is the (10-10) face of its parent wurtzite"], "other_endings": [], "bonding": "shortest distance across 1.81 Å (Si–N, the film's atom first); contacts within 1.17 times their covalent radii and 0.7 Å of both atoms' shortest: Si–N 5.7 per nm² at 1.81–1.87 Å, Ir–N 1.9 per nm² at 2.32 Å, Si–In 1.9 per nm² at 2.58 Å, Ir–In 7.6 per nm² at 2.62–2.98 Å", "structure": {"cell_A": [[3.288, 0.0, 0.0], [0.0, 16.105, 0.0], [0.0, 0.0, 48.0]], "symbols": "In N Al N N Al N In In N Al N N Al N In In N Al N N Al N In In N Al N N Al N In In N Al N N Al N In In N Al N N Al N In In N Al N N Al N In In N Al N N Al N In In N Al N N Al N In In N Al N N Al N In In N Al N N Al N In In N Al N N Al N In Si Si Ir Ir Ir Ir Si Si Si Si Ir Ir Ir Ir Si Si Si Si Ir Ir Ir Ir Si Si Si Si Ir Ir Ir Ir Si Si Si Si Ir Ir Ir Ir Si Si Si Si Ir Ir Ir Ir Si Si", "substrate_atoms": 96, "positions_from_the_learned_potential_A": [[3.29, 5.17, 7.13], [3.29, 3.13, 6.97], [1.64, 2.66, 7.75], [1.64, 0.78, 7.99], [1.64, 3.48, 9.52], [1.64, 5.35, 9.73], [3.29, 0.51, 10.55], [3.29, 2.69, 10.61], [0.0, 5.36, 12.64], [0.0, 3.18, 12.72], [1.64, 2.67, 13.58], [1.64, 0.8, 13.74], [1.64, 3.48, 15.28], [1.64, 5.36, 15.43], [0.0, 0.5, 16.3], [0.0, 2.68, 16.38], [0.0, 5.36, 18.4], [0.0, 3.18, 18.48], [1.64, 2.67, 19.35], [1.64, 0.8, 19.5], [1.64, 3.48, 21.04], [1.64, 5.36, 21.19], [0.0, 0.5, 22.06], [0.0, 2.68, 22.14], [3.29, 5.34, 24.15], [0.0, 3.14, 24.3], [1.65, 2.7, 25.21], [1.64, 0.81, 25.51], [1.64, 3.59, 26.9], [1.64, 5.53, 27.01], [3.29, 16.09, 28.24], [0.0, 2.86, 28.05], [3.29, 10.54, 7.13], [3.29, 8.5, 6.97], [1.64, 8.03, 7.75], [1.64, 6.15, 7.99], [1.64, 8.84, 9.52], [1.64, 10.71, 9.73], [3.29, 5.88, 10.55], [3.29, 8.06, 10.61], [0.0, 10.73, 12.64], [0.0, 8.55, 12.72], [1.64, 8.04, 13.58], [1.64, 6.16, 13.74], [1.64, 8.85, 15.28], [1.64, 10.73, 15.43], [0.0, 5.87, 16.3], [0.0, 8.05, 16.38], [0.0, 10.73, 18.4], [0.0, 8.55, 18.48], [1.64, 8.04, 19.35], [1.64, 6.16, 19.5], [1.64, 8.85, 21.04], [1.64, 10.73, 21.19], [0.0, 5.87, 22.06], [0.0, 8.05, 22.14], [0.0, 10.7, 24.11], [0.0, 8.53, 24.2], [1.65, 8.01, 25.02], [1.64, 6.15, 25.24], [1.65, 8.94, 26.61], [1.65, 10.77, 26.83], [0.0, 6.16, 27.83], [0.0, 8.48, 27.82], [3.29, 15.91, 7.13], [3.29, 13.87, 6.97], [1.64, 13.4, 7.75], [1.64, 11.52, 7.99], [1.64, 14.21, 9.52], [1.64, 16.08, 9.73], [3.29, 11.25, 10.55], [3.29, 13.43, 10.61], [0.0, 16.1, 12.64], [0.0, 13.92, 12.72], [1.64, 13.41, 13.58], [1.64, 11.53, 13.74], [1.64, 14.22, 15.28], [1.64, 16.09, 15.43], [0.0, 11.24, 16.3], [0.0, 13.42, 16.38], [0.0, 16.1, 18.4], [0.0, 13.92, 18.48], [1.64, 13.41, 19.35], [1.64, 11.53, 19.5], [1.64, 14.22, 21.04], [1.64, 16.09, 21.19], [0.0, 11.24, 22.06], [0.0, 13.42, 22.14], [0.0, 0.08, 24.24], [0.01, 14.0, 24.18], [1.65, 13.44, 24.95], [1.64, 11.58, 25.16], [1.66, 14.16, 26.64], [1.65, 15.94, 27.13], [0.0, 11.18, 27.77], [0.02, 13.3, 27.67], [1.63, 14.15, 41.03], [1.64, 1.55, 40.58], [3.28, 15.88, 40.39], [1.64, 11.92, 40.25], [3.28, 10.06, 38.7], [1.64, 14.2, 38.64], [3.29, 12.46, 38.54], [3.29, 15.88, 37.92], [1.64, 1.67, 36.99], [1.64, 13.13, 36.45], [3.29, 11.45, 36.24], [1.64, 15.51, 36.19], [3.29, 13.57, 34.43], [1.64, 1.52, 34.53], [3.29, 15.96, 34.26], [3.28, 11.31, 33.6], [1.64, 13.21, 32.7], [1.64, 0.54, 32.13], [3.28, 14.99, 31.98], [1.64, 10.97, 31.86], [3.28, 1.22, 30.25], [1.62, 13.22, 30.17], [3.28, 11.23, 29.64], [3.27, 14.95, 29.65], [1.63, 6.1, 41.03], [1.64, 9.6, 40.58], [3.28, 7.82, 40.39], [1.64, 3.87, 40.25], [3.28, 2.01, 38.7], [1.64, 6.15, 38.64], [3.29, 4.4, 38.54], [3.29, 7.82, 37.92], [1.64, 9.72, 36.99], [1.64, 5.08, 36.45], [3.29, 3.4, 36.24], [1.64, 7.45, 36.19], [3.29, 5.57, 34.6], [1.64, 9.67, 34.47], [0.0, 7.97, 34.32], [3.28, 3.27, 33.84], [1.64, 5.18, 32.98], [1.64, 8.6, 32.2], [3.28, 6.9, 32.19], [1.64, 2.86, 32.15], [3.28, 8.96, 30.38], [1.64, 5.18, 30.62], [3.28, 3.53, 30.57], [3.28, 6.53, 29.58]], "relaxed_positions_A": [[3.29, 5.17, 7.13], [3.29, 3.13, 6.97], [1.64, 2.66, 7.75], [1.64, 0.78, 7.99], [1.64, 3.48, 9.52], [1.64, 5.35, 9.73], [3.29, 0.51, 10.55], [3.29, 2.69, 10.61], [0.0, 5.36, 12.64], [0.0, 3.18, 12.72], [1.64, 2.67, 13.58], [1.64, 0.8, 13.74], [1.64, 3.48, 15.28], [1.64, 5.36, 15.43], [0.0, 0.5, 16.3], [0.0, 2.68, 16.38], [0.0, 5.36, 18.4], [0.0, 3.18, 18.48], [1.64, 2.67, 19.35], [1.64, 0.8, 19.5], [1.64, 3.48, 21.04], [1.64, 5.36, 21.19], [0.0, 0.5, 22.06], [0.0, 2.68, 22.14], [3.29, 5.35, 24.17], [-0.0, 3.15, 24.29], [1.64, 2.72, 25.22], [1.64, 0.84, 25.52], [1.64, 3.63, 26.89], [1.64, 5.57, 27.03], [3.29, 16.07, 28.26], [-0.0, 2.93, 28.08], [3.29, 10.54, 7.13], [3.29, 8.5, 6.97], [1.64, 8.03, 7.75], [1.64, 6.15, 7.99], [1.64, 8.84, 9.52], [1.64, 10.71, 9.73], [3.29, 5.88, 10.55], [3.29, 8.06, 10.61], [0.0, 10.73, 12.64], [0.0, 8.55, 12.72], [1.64, 8.04, 13.58], [1.64, 6.16, 13.74], [1.64, 8.85, 15.28], [1.64, 10.73, 15.43], [0.0, 5.87, 16.3], [0.0, 8.05, 16.38], [0.0, 10.73, 18.4], [0.0, 8.55, 18.48], [1.64, 8.04, 19.35], [1.64, 6.16, 19.5], [1.64, 8.85, 21.04], [1.64, 10.73, 21.19], [0.0, 5.87, 22.06], [0.0, 8.05, 22.14], [0.0, 10.71, 24.14], [0.0, 8.55, 24.19], [1.64, 8.04, 25.03], [1.64, 6.17, 25.24], [1.64, 8.97, 26.61], [1.64, 10.79, 26.84], [-0.0, 6.21, 27.82], [0.0, 8.49, 27.83], [3.29, 15.91, 7.13], [3.29, 13.87, 6.97], [1.64, 13.4, 7.75], [1.64, 11.52, 7.99], [1.64, 14.21, 9.52], [1.64, 16.08, 9.73], [3.29, 11.25, 10.55], [3.29, 13.43, 10.61], [0.0, 16.1, 12.64], [0.0, 13.92, 12.72], [1.64, 13.41, 13.58], [1.64, 11.53, 13.74], [1.64, 14.22, 15.28], [1.64, 16.09, 15.43], [0.0, 11.24, 16.3], [0.0, 13.42, 16.38], [0.0, 16.1, 18.4], [0.0, 13.92, 18.48], [1.64, 13.41, 19.35], [1.64, 11.53, 19.5], [1.64, 14.22, 21.04], [1.64, 16.09, 21.19], [0.0, 11.24, 22.06], [0.0, 13.42, 22.14], [-0.0, 0.09, 24.26], [0.0, 14.01, 24.18], [1.64, 13.46, 24.96], [1.64, 11.6, 25.16], [1.65, 14.19, 26.64], [1.64, 15.96, 27.17], [0.0, 11.2, 27.78], [0.0, 13.33, 27.67], [1.63, 14.07, 41.07], [1.64, 1.47, 40.62], [3.28, 15.79, 40.43], [1.64, 11.84, 40.29], [3.28, 9.98, 38.74], [1.64, 14.12, 38.68], [3.29, 12.37, 38.58], [3.29, 15.79, 37.96], [1.64, 1.59, 37.03], [1.64, 13.05, 36.49], [3.29, 11.37, 36.28], [1.64, 15.42, 36.23], [3.29, 13.52, 34.48], [1.64, 1.47, 34.57], [3.29, 15.9, 34.29], [3.29, 11.27, 33.66], [1.64, 13.18, 32.72], [1.64, 0.51, 32.17], [3.29, 14.95, 32.01], [1.64, 10.96, 31.9], [3.29, 1.19, 30.23], [1.64, 13.19, 30.15], [3.29, 11.21, 29.65], [3.29, 14.93, 29.67], [1.63, 6.02, 41.07], [1.64, 9.52, 40.62], [3.28, 7.74, 40.43], [1.64, 3.79, 40.29], [3.28, 1.93, 38.74], [1.64, 6.07, 38.68], [3.29, 4.32, 38.58], [3.29, 7.74, 37.96], [1.64, 9.64, 37.03], [1.64, 5.0, 36.49], [3.29, 3.32, 36.28], [1.64, 7.37, 36.23], [3.29, 5.51, 34.63], [1.64, 9.62, 34.5], [-0.0, 7.9, 34.33], [3.29, 3.23, 33.87], [1.64, 5.15, 32.97], [1.64, 8.6, 32.19], [3.29, 6.86, 32.21], [1.64, 2.83, 32.18], [3.29, 8.95, 30.41], [1.64, 5.14, 30.59], [3.29, 3.51, 30.59], [3.29, 6.54, 29.6]], "largest_force_eV_per_A": 0.054}, "notes_on_the_results": {"warnings": ["The Fermi level has reached r²SCAN's own conduction band, whose carriers hold it back, so the barriers are less sure. The edges are read just behind the relaxed atoms."]}, "run_times": ["structure search with the learned potential PET-MAD and D3 (144 atoms): 259 s on 16 vCPUs (AMD EPYC).", "r²SCAN+rVV10 potentials and edges of a bulk crystal in our DFT code (8 atoms): 5 s on 16 vCPUs (AMD EPYC).", "HSE06 band edges of a bulk crystal in our DFT code (8 atoms): 9 s on 16 vCPUs (AMD EPYC).", "r²SCAN+rVV10 relaxation of a slab in our DFT code, 3 runs (48 to 144 atoms): 72 to 450 s each on 16 vCPUs (AMD EPYC).", "r²SCAN+rVV10 single point of a slab in our DFT code, 3 runs (48 to 144 atoms): 29 to 166 s each on 16 vCPUs (AMD EPYC, Intel Xeon)."]}